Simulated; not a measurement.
{"material": "Fd-3m La₂Hf₂O₇(110) on P3₁21 Te(10-10)", "family": "junctions of semiconductors and insulators", "design": {"substrate": "Te", "film": "La2Hf2O7", "fit": 1}, "method": "One abrupt interface between two stoichiometric slabs in vacuum, at 0 K, with the film strained to the substrate. Indices are on the axes of each space group's standard setting. Each crystal was relaxed beforehand in r²SCAN+rVV10 in VASP. The learned potential PET-MAD ranked its faces and endings, and with D3 chose the arrangement, and but for magnetic metals and some other magnets set the film's thinning and inner displacements and each slab's far face, which DFT holds as they are. r²SCAN+rVV10 in our DFT code (PAW, 480 eV, dipole correction) relaxed up to 6 Å on each side of the interface, and the same atoms of each slab alone, for up to three pairs of endings. The values are those of the pair with the highest work of separation less the cost of its two cuts, which is the potential's less what the bare slabs gain in DFT. Band edges are those of the unstrained bulk crystals in HSE06, plus any spin–orbit shift from r²SCAN in VASP, lined up by the atoms' potentials in each slab's middle, and followed to the interface along any field there.", "check_against_measurements": {"summary": "The valence offsets were compared with published measurements on 103 pairs, whatever face was measured, and the conduction offsets on 40, many of them derived from measured gaps. They were 0.91 and 0.93 eV off (root mean square). Half of the valence offsets were within 0.38 eV, but 19 missed by over 1 eV, and the worst by 3.9 eV. Sorted afterwards, those with a face that is said to be made neutral by a partly filled plane, or with a warning of a field, did no better than predicting no change, and those with a gap of over 6 eV were about 1.2 eV off. The work and the dipole are unchecked. About a fifth of the library was added after this comparison: most of its magnets, ordered alloys and semimetals, every crystal of over 24 atoms, and those with Pr, Nd or a noble gas.", "properties": {"valence offset": {"bar": "missed, with a mean error in a change of 0.92 eV, against a bar of 0.35 and 1.76 for predicting no change", "least_change_taken_as_resolved": "0.95 eV"}, "conduction offset": {"bar": "missed, with a mean error in a change of 0.70 eV, against a bar of 0.35 and 1.42 for predicting no change", "least_change_taken_as_resolved": "0.95 eV"}}}, "known_limit": "Our DFT code often warns that a k-mesh, which is shifted off Γ, lacks the crystal's symmetry. For 107 bulk crystals with that warning, the HSE06 gaps were within 0.1 eV of VASP's. Its effect on the slabs is untested.", "warnings": ["Nothing tests how far the two crystals would react in time, or whether this interface could be grown. Other faces, endings or oxygen contents can give very different values."], "caution": "Some of these results are doubtful; see the notes after them.", "substrate": {"formula": "Te", "space_group": "P3_121", "lattice_lengths_A": [4.467, 4.467, 5.95], "face": "(10-10)", "cells_in_the_ending": 1, "outer_planes_before_relaxing": "Te, Te at 1.0 Å, Te at 2.1 Å", "hse06_gap_eV": 0.41, "r2scan_rvv10_gap_without_spin_orbit_coupling_eV": 0.34, "spin_orbit_coupling_included": true, "bare_ionisation_energy_eV": 4.7, "bare_electron_affinity_eV": 4.29}, "film": {"formula": "La2Hf2O7", "space_group": "Fd-3m", "lattice_lengths_A": [10.736, 10.736, 10.736], "face": "(110)", "cells_in_the_ending": 1, "outer_planes_before_relaxing": "O₂, LaHf at 0.3 Å, O₂ at 0.7 Å, La₂Hf₂O₆ at 2.2 Å (the cut goes through a plane of O₄, and leaves it partly filled, with O₂)", "on_the_relaxed_bare_face": "each element's outermost atom lies at a depth of 0.0 Å for O, 0.2 Å for La and 0.4 Å for Hf", "note": "The lattice lengths are the unstrained crystal's, and the bare levels the strained film's.", "hse06_gap_eV": 5.9, "r2scan_rvv10_gap_without_spin_orbit_coupling_eV": 4.76, "spin_orbit_coupling_included": true, "bare_ionisation_energy_eV": 6.64, "bare_electron_affinity_eV": 0.74}, "fit": "1 cell of La₂Hf₂O₇(110) on 3 of Te(10-10), with [1-10] along [1-21-3], in 79.7 Å² and 164 atoms; the film is strained by +1.9% and −4.0% in the plane and +0.9% along its normal", "values": {"valence_offset_eV": -2.09, "conduction_offset_eV": 3.4, "work_of_separation_J_per_m2": 0.3, "shortest_distance_across_A": 2.72, "interface_dipole_eV": -0.15, "alignment": "straddling (type I), with the lower conduction edge in Te and the higher valence edge in Te"}, "standard_errors": {}, "definitions": {"valence_offset_eV": "The film's valence edge less the substrate's.", "conduction_offset_eV": "The film's conduction edge less the substrate's.", "work_of_separation_J_per_m2": "The energy to part the interface into two relaxed slabs, with the film still strained.", "shortest_distance_across_A": "The shortest distance between an atom of the substrate and one of the film.", "interface_dipole_eV": "How far joining raises the film's levels against the substrate's, from where a common vacuum level puts them."}, "search": ["the learned potential PET-MAD, with D3's dispersion, relaxed 32 placings, and has a work of separation of 0.38 J/m² for this one", "Te ends, before relaxing and in one cell of its face, in Te, Te at 1.0 Å, Te at 2.1 Å", "La₂Hf₂O₇ ends, before relaxing and in one cell of its face, in O₂, LaHf at 0.3 Å, O₂ at 0.7 Å, La₂Hf₂O₆ at 2.2 Å (the cut goes through a plane of O₄, and leaves it partly filled, with O₂)"], "other_endings": [], "bonding": "shortest distance across 2.72 Å (O–Te, the film's atom first); contacts within 1.17 times their covalent radii and 0.7 Å of both atoms' shortest: Hf–Te 1.3 per nm² at 2.99 Å, La–Te 2.5 per nm² at 3.63–3.71 Å", "structure": {"cell_A": [[4.467, 5.95, 0.0], [-8.933, 5.95, 0.0], [0.0, 0.0, 57.6]], "symbols": "Te Te Te Te Te Te Te Te Te Te Te Te Te Te Te Te Te Te Te Te Te Te Te Te Te Te Te Te Te Te Te Te Te Te Te Te Te Te Te Te Te Te Te Te Te Te Te Te Te Te Te Te Te Te O O La Hf O O La La Hf Hf O O O O O O O O O O La La Hf Hf O O O O La La Hf Hf O O O O O O O O O O La La Hf Hf O O O O La La Hf Hf O O O O O O O O O O La La Hf Hf O O O O La La Hf Hf O O O O O O O O O O La La Hf Hf O O O O La La Hf Hf O O O O O O O O La Hf O O", "substrate_atoms": 54, "positions_from_the_learned_potential_A": [[-1.72, 5.84, 7.17], [-3.4, 7.85, 8.09], [-1.65, 9.83, 9.2], [-3.89, 5.94, 11.1], [-1.18, 7.93, 12.11], [-3.87, 9.92, 13.13], [-1.64, 5.95, 14.95], [-3.42, 7.93, 15.98], [-1.64, 9.92, 17.0], [-3.87, 5.95, 18.82], [-1.18, 7.93, 19.84], [-3.87, 9.92, 20.87], [-1.64, 5.95, 22.69], [-3.42, 7.93, 23.71], [-1.67, 9.95, 24.74], [-3.84, 6.0, 26.74], [-1.26, 7.98, 27.74], [-3.88, 9.94, 28.77], [-6.18, 5.84, 7.17], [1.07, 1.9, 8.09], [2.82, 3.88, 9.2], [-8.36, 5.94, 11.1], [-5.65, 7.93, 12.11], [0.59, 3.97, 13.13], [-6.11, 5.95, 14.95], [1.05, 1.98, 15.98], [2.83, 3.97, 17.0], [-8.34, 5.95, 18.82], [-5.65, 7.93, 19.84], [0.59, 3.97, 20.87], [-6.11, 5.95, 22.69], [1.05, 1.98, 23.71], [2.81, 3.98, 24.72], [-8.34, 5.98, 26.75], [-5.59, 7.95, 27.8], [0.65, 4.04, 28.37], [2.75, 5.84, 7.17], [1.07, 7.85, 8.09], [-1.65, 3.88, 9.2], [0.57, 5.94, 11.1], [-1.18, 1.98, 12.11], [-3.87, 3.97, 13.13], [2.83, 5.95, 14.95], [1.05, 7.93, 15.98], [-1.64, 3.97, 17.0], [0.59, 5.95, 18.82], [-1.18, 1.98, 19.84], [-3.87, 3.97, 20.87], [2.83, 5.95, 22.69], [1.05, 7.93, 23.71], [-1.66, 3.98, 24.71], [0.53, 6.11, 26.51], [-1.23, 2.03, 27.63], [-4.1, 4.05, 28.79], [2.37, 5.51, 50.43], [0.36, 2.8, 50.42], [-2.06, 2.07, 50.21], [0.47, 4.8, 50.04], [-1.62, 4.48, 49.74], [0.05, 6.83, 49.86], [-7.52, 7.83, 48.37], [-5.21, 10.84, 48.53], [-2.88, 4.97, 48.22], [-0.76, 7.8, 48.28], [-1.05, 1.34, 48.36], [-5.41, 8.64, 48.3], [-2.61, 6.95, 48.4], [-3.85, 3.27, 48.75], [1.06, 4.43, 48.23], [-7.34, 5.47, 48.31], [-1.71, 4.43, 46.71], [-4.36, 5.41, 46.81], [-1.72, 8.86, 46.77], [0.2, 6.94, 46.79], [-4.17, 7.93, 46.52], [-1.77, 1.85, 46.29], [0.37, 4.91, 46.34], [-6.43, 4.94, 46.51], [2.31, 5.39, 45.98], [-3.93, 10.41, 46.0], [-6.6, 6.91, 46.05], [0.48, 2.92, 46.05], [-0.8, 7.89, 44.49], [-3.03, 4.92, 44.49], [3.67, 4.92, 44.49], [1.43, 1.94, 44.49], [-3.03, 7.19, 44.49], [-3.04, 2.64, 44.49], [-0.41, 0.97, 44.48], [-5.66, 8.87, 44.49], [-5.67, 4.46, 44.49], [-0.4, 5.38, 44.49], [-3.94, 10.41, 42.92], [2.34, 5.37, 42.92], [0.51, 2.92, 42.91], [-6.58, 6.92, 42.9], [-1.92, 1.94, 42.57], [-4.15, 7.89, 42.57], [-6.38, 4.92, 42.57], [0.31, 4.92, 42.57], [-4.36, 5.38, 42.22], [-1.71, 4.46, 42.22], [0.12, 6.92, 42.24], [-1.72, 8.87, 42.24], [1.43, 1.94, 40.66], [3.67, 4.92, 40.66], [-3.03, 4.92, 40.65], [-0.8, 7.89, 40.65], [-0.79, 1.24, 40.66], [-5.27, 8.59, 40.66], [-2.64, 6.92, 40.65], [-3.42, 2.92, 40.66], [1.03, 4.46, 40.66], [-7.1, 5.38, 40.66], [-1.71, 4.46, 39.09], [-4.36, 5.37, 39.09], [-1.72, 8.87, 39.07], [0.12, 6.92, 39.07], [-4.15, 7.89, 38.74], [-1.91, 1.94, 38.74], [0.32, 4.92, 38.74], [-6.38, 4.92, 38.74], [2.34, 5.38, 38.39], [-3.94, 10.41, 38.39], [-6.58, 6.92, 38.41], [0.51, 2.92, 38.41], [-0.86, 7.94, 36.81], [-3.18, 4.94, 36.79], [-5.23, 10.83, 36.83], [-7.46, 7.88, 36.83], [-3.07, 7.21, 36.79], [-3.06, 2.64, 36.84], [-0.39, 0.96, 36.85], [-5.66, 8.86, 36.86], [-5.68, 4.47, 36.81], [-0.41, 5.41, 36.82], [-3.92, 10.4, 35.32], [2.28, 5.38, 35.41], [0.49, 2.92, 35.27], [-6.58, 6.92, 35.26], [-1.77, 1.82, 35.05], [-4.18, 7.95, 34.73], [-6.46, 4.95, 34.75], [0.36, 4.91, 34.98], [-4.37, 5.42, 34.52], [-1.74, 4.41, 34.6], [0.2, 6.96, 34.52], [-1.74, 8.88, 34.54], [1.37, 1.93, 32.97], [-5.18, 10.84, 32.57], [-2.88, 4.97, 33.09], [-0.77, 7.81, 33.03], [-1.05, 1.28, 32.97], [-5.41, 8.66, 32.98], [-2.62, 6.95, 32.91], [-3.9, 3.31, 32.54], [1.07, 4.47, 33.08], [-7.32, 5.47, 32.97], [-1.62, 4.47, 31.6], [0.04, 6.85, 31.46], [-2.11, 2.06, 31.05], [0.42, 4.83, 31.25], [2.34, 5.55, 30.85], [0.4, 2.76, 30.99]], "relaxed_positions_A": [[-1.72, 5.84, 7.17], [-3.4, 7.85, 8.09], [-1.65, 9.83, 9.2], [-3.89, 5.94, 11.1], [-1.18, 7.93, 12.11], [-3.87, 9.92, 13.13], [-1.64, 5.95, 14.95], [-3.42, 7.93, 15.98], [-1.64, 9.92, 17.0], [-3.87, 5.95, 18.82], [-1.18, 7.93, 19.84], [-3.87, 9.92, 20.87], [-1.64, 5.95, 22.69], [-3.42, 7.93, 23.71], [-1.63, 9.93, 24.73], [-3.86, 5.95, 26.57], [-1.29, 7.9, 27.56], [-3.97, 9.89, 28.58], [-6.18, 5.84, 7.17], [1.07, 1.9, 8.09], [2.82, 3.88, 9.2], [-8.36, 5.94, 11.1], [-5.65, 7.93, 12.11], [0.59, 3.97, 13.13], [-6.11, 5.95, 14.95], [1.05, 1.98, 15.98], [2.83, 3.97, 17.0], [-8.34, 5.95, 18.82], [-5.65, 7.93, 19.84], [0.59, 3.97, 20.87], [-6.11, 5.95, 22.69], [1.05, 1.98, 23.71], [2.83, 3.97, 24.71], [-8.38, 5.9, 26.62], [-5.71, 7.9, 27.59], [0.56, 3.91, 28.36], [2.75, 5.84, 7.17], [1.07, 7.85, 8.09], [-1.65, 3.88, 9.2], [0.57, 5.94, 11.1], [-1.18, 1.98, 12.11], [-3.87, 3.97, 13.13], [2.83, 5.95, 14.95], [1.05, 7.93, 15.98], [-1.64, 3.97, 17.0], [0.59, 5.95, 18.82], [-1.18, 1.98, 19.84], [-3.87, 3.97, 20.87], [2.83, 5.95, 22.69], [1.05, 7.93, 23.71], [-1.62, 3.99, 24.69], [0.58, 5.97, 26.46], [-1.36, 1.93, 27.47], [-4.15, 4.03, 28.59], [2.32, 5.48, 50.36], [0.31, 2.78, 50.36], [-2.11, 2.05, 50.15], [0.42, 4.78, 49.98], [-1.67, 4.46, 49.68], [-0.0, 6.81, 49.79], [-7.58, 7.8, 48.31], [-5.27, 10.82, 48.47], [-2.93, 4.95, 48.16], [-0.82, 7.77, 48.21], [-1.1, 1.32, 48.3], [-5.47, 8.61, 48.23], [-2.67, 6.92, 48.34], [-3.9, 3.24, 48.68], [1.0, 4.41, 48.17], [-7.4, 5.44, 48.24], [-1.77, 4.41, 46.65], [-4.42, 5.39, 46.74], [-1.78, 8.84, 46.71], [0.14, 6.91, 46.72], [-4.23, 7.9, 46.46], [-1.83, 1.83, 46.22], [0.32, 4.88, 46.27], [-6.49, 4.91, 46.44], [2.26, 5.37, 45.91], [-3.99, 10.39, 45.93], [-6.66, 6.89, 45.98], [0.42, 2.89, 45.99], [-0.86, 7.87, 44.42], [-3.09, 4.89, 44.42], [3.61, 4.89, 44.42], [1.38, 1.92, 44.42], [-3.08, 7.17, 44.42], [-3.09, 2.62, 44.42], [-0.47, 0.95, 44.42], [-5.71, 8.84, 44.42], [-5.73, 4.44, 44.42], [-0.45, 5.36, 44.42], [-4.0, 10.39, 42.85], [2.29, 5.35, 42.86], [0.46, 2.89, 42.84], [-6.63, 6.89, 42.84], [-1.97, 1.92, 42.51], [-4.2, 7.87, 42.5], [-6.44, 4.89, 42.5], [0.26, 4.89, 42.51], [-4.41, 5.35, 42.16], [-1.77, 4.44, 42.16], [0.06, 6.89, 42.17], [-1.78, 8.84, 42.17], [1.38, 1.92, 40.59], [3.61, 4.89, 40.59], [-3.09, 4.89, 40.59], [-0.86, 7.87, 40.59], [-0.85, 1.22, 40.59], [-5.33, 8.57, 40.59], [-2.7, 6.9, 40.59], [-3.48, 2.89, 40.59], [0.97, 4.44, 40.59], [-7.15, 5.36, 40.59], [-1.77, 4.44, 39.02], [-4.41, 5.35, 39.03], [-1.78, 8.84, 39.01], [0.07, 6.89, 39.01], [-4.21, 7.87, 38.67], [-1.97, 1.92, 38.67], [0.26, 4.89, 38.67], [-6.44, 4.89, 38.67], [2.29, 5.35, 38.33], [-4.0, 10.39, 38.33], [-6.64, 6.89, 38.34], [0.46, 2.89, 38.34], [-0.91, 7.91, 36.77], [-3.22, 4.91, 36.74], [-5.29, 10.8, 36.77], [-7.51, 7.85, 36.77], [-3.12, 7.19, 36.71], [-3.12, 2.62, 36.76], [-0.45, 0.93, 36.77], [-5.72, 8.83, 36.78], [-5.75, 4.46, 36.73], [-0.46, 5.4, 36.75], [-3.98, 10.37, 35.24], [2.26, 5.34, 35.28], [0.45, 2.9, 35.2], [-6.64, 6.89, 35.17], [-1.83, 1.82, 34.98], [-4.23, 7.9, 34.67], [-6.51, 4.92, 34.69], [0.31, 4.89, 34.93], [-4.42, 5.39, 34.43], [-1.78, 4.38, 34.52], [0.16, 6.93, 34.43], [-1.79, 8.84, 34.47], [1.33, 1.88, 32.89], [-5.32, 10.84, 32.69], [-2.94, 4.94, 33.03], [-0.83, 7.79, 32.97], [-1.11, 1.32, 32.88], [-5.47, 8.61, 32.89], [-2.66, 6.91, 32.84], [-3.95, 3.27, 32.46], [0.98, 4.43, 33.01], [-7.41, 5.44, 32.91], [-1.68, 4.44, 31.51], [-0.02, 6.83, 31.38], [-2.18, 2.03, 31.01], [0.36, 4.82, 31.21], [2.29, 5.51, 30.82], [0.36, 2.76, 30.82]], "largest_force_eV_per_A": 0.099}, "notes_on_the_results": {"warnings": ["La₂Hf₂O₇'s bare levels, and so the dipole, are those of its partly filled plane, and may be far from a real surface's. So may the line-up, where the crystals hardly bond."]}, "run_times": ["structure search with the learned potential PET-MAD and D3 (164 atoms): 497 s on 16 vCPUs (AMD EPYC).", "r²SCAN+rVV10 potentials and edges of a bulk crystal in our DFT code, 2 runs (3 to 22 atoms): 4 to 9 s each on 16 vCPUs (AMD EPYC).", "HSE06 band edges of a bulk crystal in our DFT code (3 atoms): 7 s on 16 vCPUs (AMD EPYC).", "HSE06 band edges of a bulk crystal in our DFT code (22 atoms): 20 s on 60 vCPUs (AMD EPYC).", "r²SCAN+rVV10 relaxation of a slab in our DFT code, 3 runs (54 to 164 atoms): 64 to 1,368 s each on 16 vCPUs (AMD EPYC).", "r²SCAN+rVV10 single point of a slab in our DFT code, 3 runs (54 to 164 atoms): 53 to 423 s each on 16 vCPUs (Intel Xeon)."]}